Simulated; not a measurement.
{"formula": "SrPd2Al8", "space_group": "C2/m", "property": "plasma frequency and Fermi velocity", "method": {"name": "r²SCAN", "program": "The DFT code and BoltzTraP2 26.3.1", "known_error": "In our tests on 28 metals, its plasma frequencies missed the measured ones by 13% in the median and were mostly too high, most of all in the magnets Fe and FeSn, at 1.7 and 2.6 times the measured."}, "notes": ["BoltzTraP2 interpolated the bands from 6042 irreducible k-points. The sums over the Fermi surface are at 300 K, without spin–orbit coupling. The plasma frequency is Drude's, unscreened. All electrons are taken to have one mean free path λ, which isn't calculated. Correlations that make electrons heavier are left out."], "structure": {"cell": {"a": 11.565, "b": 4.435, "c": 9.334, "beta": 123.71}, "sites": [["Sr", "2a", 0, 0, 0], ["Pd", "4i", 0.1961, 0, 0.7677], ["Al", "4i", 0.0689, 0, 0.4182], ["Al", "4i", 0.2943, 0, 0.3681], ["Al", "4i", 0.3383, 0, 0.1051], ["Al", "4i", 0.3773, 0, 0.6972]], "relaxed_in": "r²SCAN", "starting_structure": "a guess, made by putting other elements into another crystal's structure, and relaxing or resizing it with learned potentials"}, "values": {"plasma_frequency_eV": 4.73, "rms_fermi_velocity_1e5_m_per_s": 7.81, "resistivity_times_mean_free_path_1e-16_ohm_m2": 18.1, "lowest_plasma_frequency_eV": 4.22, "highest_plasma_frequency_eV": 4.99, "resistivity_times_mean_free_path_along_best_axis_1e-16_ohm_m2": 16.4, "resistivity_times_mean_free_path_along_worst_axis_1e-16_ohm_m2": 22.5}, "ground_state": {"method": "r²SCAN", "program": "dft", "energy_above_hull_meV_per_atom": 0, "magnetic_order": "none"}, "notes_on_the_results": {"notes": ["The plasma frequency is 4.99 eV at 6° from the normal to the bc plane, 4.93 along b and 4.22 at 6° from c, with a root mean square of 4.73. On their own k-mesh, these sums have 0.25 states per eV and atom at the Fermi level.", "The resistivity times λ is 16.4 × 10⁻¹⁶ Ω m² at 17° from a, 16.6 along b and 22.5 at 17° from the normal to the ab plane, with a harmonic mean of 18.1."]}, "run_times": {"this_property": ["r²SCAN single point with band energies, 13 runs (11 atoms, 240 k-points): from 11 s (bands at 112 k-points) to 35 s (bands at 1,511 k-points) on 16 vCPUs (AMD EPYC), summing to 4.6 min.", "BoltzTraP2, band interpolation and Boltzmann transport, 4 runs (11 atoms): from 8 s (6 bands, 112 irreducible k-points) to 32 s (7 bands, 2,186 irreducible k-points) on 4 vCPUs (AMD EPYC), summing to 60 s.", "BoltzTraP2, band interpolation and Boltzmann transport (11 atoms, 7 bands, 6,042 irreducible k-points): 1.8 min on 32 vCPUs (AMD EPYC).", "Together these used 2.3 vCPU-hours."]}}